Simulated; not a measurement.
{"formula": "Ba5Mg19Si12", "space_group": "P-62m", "property": "Bader charges", "method": {"name": "r²SCAN, with Bader's analysis of the density", "program": "our DFT code", "known_error": "In our tests on over 100 crystals, our DFT code's and VASP's mean charges of an element differed by 0.01 e in the median, and by about 0.3 e at most, in perchlorates, where our DFT code's match a calculation with all the electrons."}, "notes": ["Sites are numbered by element in the order of the structure's list, and are given only where an element's atoms differ by 0.05 e or more.", "A Bader charge is not an oxidation state: in a salt it's usually smaller, and in an alloy it also counts how the atoms share the space.", "Our own script averages the atoms' charges, and gives any maximum of the density on a bond between two like atoms of a non-metal or metalloid to those atoms.", "Electrons between the atoms, as in an electride, count as an atom's unless the density has a maximum there."], "caution": "The crystal's structure or ground state is in some doubt; see the notes after the results.", "values": {"mean_charges_e": {"Ba": 1.19, "Mg": 1.51, "Si": -2.89}, "charges_of_unlike_sites_e": {"Mg1": 1.39, "Mg2": 1.54, "Mg3": 1.53, "Mg4": 1.51, "Mg5": 1.51, "Si1": -2.96, "Si2": -2.77, "Si3": -2.92}, "mean_basin_volumes_Å3": {"Ba": 27.9, "Mg": 7.5, "Si": 46.0}}, "structure": {"cell": {"a": 14.66, "c": 4.478}, "sites": [["Ba", "2c", "1/3", "2/3", 0], ["Ba", "3g", 0.1898, 0, 0.5], ["Mg", "1a", 0, 0, 0], ["Mg", "3f", 0.5583, 0, 0], ["Mg", "3g", 0.7191, 0, 0.5], ["Mg", "6j", 0.1753, 0.8002, 0], ["Mg", "6k", 0.1233, 0.485, 0.5], ["Si", "3f", 0.3717, 0, 0], ["Si", "3f", 0.8233, 0, 0], ["Si", "6k", 0.1673, 0.6897, 0.5]], "relaxed_in": "r²SCAN", "starting_structure": "a guess, made by putting other elements into another crystal's structure, and relaxing or resizing it with learned potentials"}, "ground_state": {"method": "r²SCAN", "program": "our DFT code", "energy_above_hull_meV_per_atom": 0, "magnetic_order": "none"}, "notes_on_the_results": {"notes": ["The remaining notes are on the crystal's structure and ground state.", "The ground state's bands, in r²SCAN, touch or overlap only slightly, and that functional can close a real gap."]}, "run_times": {"this_property": ["Our DFT code, r²SCAN single point with Bader charges (36 atoms, 176 k-points): 45 s on 16 vCPUs (Intel Xeon)."]}}